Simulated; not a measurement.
{"material": "P-3c1 Mg₄Nb₂O₉(0001) on P6₃/mmc Sc₂O₂S(0001)", "family": "junctions of semiconductors and insulators", "design": {"substrate": "Sc2O2S", "film": "Mg4Nb2O9", "fit": 1}, "method": "One abrupt interface between two stoichiometric slabs in vacuum, at 0 K, with the film strained to the substrate. Indices are on the axes of each space group's standard setting. Each crystal was relaxed beforehand in r²SCAN+rVV10 in VASP. The learned potential PET-MAD ranked its faces and endings, and with D3 chose the arrangement, and but for magnetic metals and some other magnets set the film's thinning and inner displacements and each slab's far face, which DFT holds as they are. r²SCAN+rVV10 in our DFT code (PAW, 480 eV, dipole correction) relaxed up to 6 Å on each side of the interface, and the same atoms of each slab alone, for up to three pairs of endings. The values are those of the pair with the highest work of separation less the cost of its two cuts, which is the potential's less what the bare slabs gain in DFT. Band edges are those of the unstrained bulk crystals in HSE06, plus any spin–orbit shift from r²SCAN in VASP, lined up by the atoms' potentials in each slab's middle, and followed to the interface along any field there.", "check_against_measurements": {"summary": "The valence offsets were compared with published measurements on 103 pairs, whatever face was measured, and the conduction offsets on 40, many of them derived from measured gaps. They were 0.91 and 0.93 eV off (root mean square). Half of the valence offsets were within 0.38 eV, but 19 missed by over 1 eV, and the worst by 3.9 eV. Sorted afterwards, those with a face that is said to be made neutral by a partly filled plane, or with a warning of a field, did no better than predicting no change, and those with a gap of over 6 eV were about 1.2 eV off. The work and the dipole are unchecked. About a fifth of the library was added after this comparison: most of its magnets, ordered alloys and semimetals, every crystal of over 24 atoms, and those with Pr, Nd or a noble gas.", "properties": {"valence offset": {"bar": "missed, with a mean error in a change of 0.92 eV, against a bar of 0.35 and 1.76 for predicting no change", "least_change_taken_as_resolved": "0.95 eV"}, "conduction offset": {"bar": "missed, with a mean error in a change of 0.70 eV, against a bar of 0.35 and 1.42 for predicting no change", "least_change_taken_as_resolved": "0.95 eV"}}}, "warnings": ["Only those faces of Mg₄Nb₂O₉ that have small cells were tried, so it may have one of lower energy.", "Nothing tests how far the two crystals would react in time, or whether this interface could be grown. Other faces, endings or oxygen contents can give very different values."], "substrate": {"formula": "Sc2O2S", "space_group": "P6_3/mmc", "lattice_lengths_A": [3.527, 3.527, 12.538], "face": "(0001)", "cells_in_the_ending": 1, "outer_planes_before_relaxing": "O, Sc at 0.5 Å, S at 2.3 Å", "on_the_relaxed_bare_face": "each element's outermost atom lies at a depth of 0.0 Å for O, 0.6 Å for Sc and 2.4 Å for S", "hse06_gap_eV": 3.24, "r2scan_rvv10_gap_without_spin_orbit_coupling_eV": 2.39, "spin_orbit_coupling_included": false, "bare_ionisation_energy_eV": 5.94, "bare_electron_affinity_eV": 2.7}, "film": {"formula": "Mg4Nb2O9", "space_group": "P-3c1", "lattice_lengths_A": [5.138, 5.138, 13.939], "face": "(0001)", "cells_in_the_ending": 1, "outer_planes_before_relaxing": "Mg, O₃ at 0.9 Å, Nb at 1.7 Å, Mg at 2.4 Å", "on_the_relaxed_bare_face": "each element's outermost atom lies at a depth of 0.0 Å for Mg, 0.1 Å for O and 0.8 Å for Nb", "note": "The lattice lengths are the unstrained crystal's, and the bare levels the strained film's.", "hse06_gap_eV": 5.25, "r2scan_rvv10_gap_without_spin_orbit_coupling_eV": 4.14, "spin_orbit_coupling_included": true, "bare_ionisation_energy_eV": 7.45, "bare_electron_affinity_eV": 2.2}, "fit": "3 cells of Mg₄Nb₂O₉(0001) on 7 of Sc₂O₂S(0001), with [01-10] along [5-4-10], in 75.4 Å² and 240 atoms; the film is strained by +4.9% and +4.9% in the plane and −2.4% along its normal", "values": {"valence_offset_eV": -2.12, "conduction_offset_eV": -0.12, "work_of_separation_J_per_m2": 0.75, "shortest_distance_across_A": 2.01, "interface_dipole_eV": -0.61, "alignment": "between types I and II, as the two conduction edges are nearly level"}, "standard_errors": {}, "definitions": {"valence_offset_eV": "The film's valence edge less the substrate's.", "conduction_offset_eV": "The film's conduction edge less the substrate's.", "work_of_separation_J_per_m2": "The energy to part the interface into two relaxed slabs, with the film still strained.", "shortest_distance_across_A": "The shortest distance between an atom of the substrate and one of the film.", "interface_dipole_eV": "How far joining raises the film's levels against the substrate's, from where a common vacuum level puts them."}, "search": ["the learned potential PET-MAD, with D3's dispersion, relaxed 32 placings, and has a work of separation of 0.89 J/m² for this one", "Sc₂O₂S ends, before relaxing and in one cell of its face, in O, Sc at 0.5 Å, S at 2.3 Å", "Mg₄Nb₂O₉ ends, before relaxing and in one cell of its face, in Mg, O₃ at 0.9 Å, Nb at 1.7 Å, Mg at 2.4 Å"], "other_endings": [], "bonding": "shortest distance across 2.01 Å (Mg–O, the film's atom first); contacts within 1.17 times their covalent radii and 0.7 Å of both atoms' shortest: Mg–O 4.0 per nm² at 2.01 Å, O–Sc 4.0 per nm² at 2.32 Å", "structure": {"cell_A": [[-1.764, 9.164, 0.0], [-7.055, -6.11, 0.0], [0.0, 0.0, 51.2]], "symbols": "O Sc S Sc O O Sc S Sc O O Sc S Sc O O Sc S Sc O O Sc S Sc O O Sc S Sc O O Sc S Sc O O Sc S Sc O O Sc S Sc O O Sc S Sc O O Sc S Sc O O Sc S Sc O O Sc S Sc O O Sc S Sc O O Sc S Sc O O Sc S Sc O O Sc S Sc O O Sc S Sc O O Sc S Sc O O Sc S Sc O O Sc S Sc O Mg O O O Nb Mg O O O Mg Nb O O O Mg Mg O O O Nb Mg O O O Mg Nb O O O Mg Mg O O O Nb Mg O O O Mg Nb O O O Mg Mg O O O Nb Mg O O O Mg Nb O O O Mg Mg O O O Nb Mg O O O Mg Nb O O O Mg Mg O O O Nb Mg O O O Mg Nb O O O Mg Mg O O O Nb Mg O O O Mg Nb O O O Mg Mg O O O Nb Mg O O O Mg Nb O O O Mg Mg O O O Nb Mg O O O Mg Nb O O O Mg", "substrate_atoms": 105, "positions_from_the_learned_potential_A": [[-5.29, -1.02, 6.74], [-3.53, -2.04, 7.32], [-5.3, -3.06, 9.1], [-3.53, -2.04, 10.89], [-5.3, -1.02, 11.41], [-3.53, -2.04, 13.04], [-5.29, -1.02, 13.56], [-5.29, -3.05, 15.35], [-5.29, -1.02, 17.15], [-3.53, -2.04, 17.67], [-5.29, -1.02, 19.29], [-3.53, -2.03, 19.83], [-5.24, -3.07, 21.55], [-3.54, -2.04, 23.66], [-5.29, -1.03, 23.87], [-7.06, 2.04, 6.74], [-5.3, 1.02, 7.32], [-7.06, -0.0, 9.1], [-5.29, 1.02, 10.89], [-7.06, 2.04, 11.41], [-5.29, 1.02, 13.04], [-7.05, 2.04, 13.56], [-7.05, -0.0, 15.35], [-7.05, 2.04, 17.15], [-5.29, 1.02, 17.67], [-7.06, 2.03, 19.29], [-5.29, 1.02, 19.81], [-7.06, 0.01, 21.59], [-5.29, 1.02, 23.33], [-7.07, 2.04, 23.87], [-3.53, 2.04, 6.74], [-1.77, 1.02, 7.32], [-3.53, -0.0, 9.1], [-1.77, 1.02, 10.89], [-3.53, 2.04, 11.41], [-1.76, 1.02, 13.04], [-3.53, 2.04, 13.56], [-3.53, -0.0, 15.35], [-3.53, 2.04, 17.15], [-1.76, 1.02, 17.67], [-3.53, 2.04, 19.29], [-1.77, 1.02, 19.79], [-3.53, -0.01, 21.59], [-1.76, 1.12, 23.21], [-3.52, 2.05, 23.87], [-5.29, 5.09, 6.74], [-3.53, 4.07, 7.32], [-5.3, 3.05, 9.1], [-3.53, 4.07, 10.89], [-5.3, 5.09, 11.41], [-3.53, 4.07, 13.04], [-5.29, 5.09, 13.56], [-5.29, 3.05, 15.35], [-5.29, 5.09, 17.15], [-3.53, 4.07, 17.67], [-5.27, 5.1, 19.31], [-3.53, 4.07, 19.83], [-5.28, 3.06, 21.59], [-3.52, 4.07, 23.67], [-5.47, 4.96, 24.08], [-7.06, -4.07, 6.74], [-7.06, 4.07, 7.32], [-0.0, -0.0, 9.1], [-7.06, 4.07, 10.89], [-7.06, -4.07, 11.41], [-7.05, 4.07, 13.04], [-7.05, -4.07, 13.56], [0.0, 0.0, 15.35], [-7.05, -4.07, 17.15], [-7.05, 4.07, 17.67], [-7.05, -4.07, 19.29], [-7.05, 4.07, 19.79], [-1.8, 9.13, 21.55], [-7.15, 4.03, 23.21], [-7.06, -4.07, 23.78], [-1.77, 5.09, 6.74], [-7.06, -2.04, 7.32], [-1.77, 3.05, 9.1], [-7.06, -2.04, 10.89], [-1.77, 5.09, 11.41], [-7.05, -2.04, 13.04], [-1.76, 5.09, 13.56], [-1.76, 3.05, 15.35], [-1.76, 5.09, 17.15], [-7.05, -2.04, 17.67], [-1.78, 5.11, 19.31], [-7.06, -2.03, 19.79], [-1.78, 3.1, 21.55], [-6.97, -2.09, 23.21], [-1.56, 5.0, 24.08], [-1.77, -1.02, 6.74], [-1.77, 7.13, 7.32], [-3.53, 6.11, 9.1], [-1.77, 7.13, 10.89], [-1.77, -1.02, 11.41], [-1.76, 7.13, 13.04], [-1.76, -1.02, 13.56], [-3.53, 6.11, 15.35], [-1.76, -1.02, 17.15], [-1.76, 7.13, 17.67], [-1.77, -1.04, 19.31], [-1.76, 7.13, 19.83], [-3.53, 6.11, 21.86], [-1.76, 7.14, 23.67], [-1.79, -0.79, 24.08], [-7.05, -4.07, 44.46], [-3.01, -1.6, 44.41], [-3.4, 1.38, 44.41], [-0.62, 0.23, 44.41], [-2.94, 3.06, 43.7], [-2.35, 0.0, 43.11], [-6.21, -2.36, 42.19], [-1.9, 1.92, 42.19], [-4.23, -0.56, 42.19], [-7.05, -4.07, 41.32], [-2.94, 3.06, 40.7], [-0.45, 0.41, 39.92], [-5.42, -3.64, 39.92], [-1.18, 3.25, 39.92], [-2.35, 0.01, 39.03], [-7.05, -4.07, 38.52], [-1.89, 1.64, 37.63], [-3.99, -0.41, 37.63], [-2.93, 7.96, 37.62], [-2.94, 3.06, 36.87], [-2.35, 0.01, 36.13], [-1.44, 3.36, 35.37], [-0.41, 0.14, 35.37], [-3.43, 1.62, 35.37], [-7.05, -4.07, 34.62], [-2.94, 3.06, 33.87], [-6.4, -2.5, 33.12], [-7.79, 3.76, 33.12], [-1.67, 1.83, 33.12], [-2.35, 0.01, 32.23], [-7.05, -4.06, 31.72], [-3.0, -1.55, 30.83], [-3.37, 1.35, 30.83], [-0.67, 0.23, 30.83], [-2.92, 3.06, 30.06], [-2.36, 0.0, 29.37], [-6.22, -2.35, 28.66], [-1.91, 1.9, 28.66], [-4.19, -0.64, 28.53], [-7.06, -4.07, 27.71], [-2.9, 2.85, 27.05], [-0.42, 0.44, 26.43], [-5.45, -3.63, 26.43], [-1.18, 3.2, 26.44], [-2.18, -0.32, 26.0], [-3.52, 6.11, 44.46], [-6.54, 2.47, 44.41], [-5.17, -3.71, 44.41], [-4.15, 4.3, 44.41], [-4.7, -2.03, 43.7], [-5.88, 4.08, 43.11], [-2.69, 7.82, 42.19], [-5.43, 5.99, 42.19], [-7.76, 3.52, 42.19], [-3.52, 6.12, 41.32], [-4.7, -2.03, 40.7], [-3.98, 4.49, 39.92], [-1.89, 6.54, 39.92], [-2.94, -1.84, 39.92], [-5.88, 4.08, 39.03], [-3.53, 6.12, 38.52], [-5.42, 5.71, 37.63], [-7.52, 3.66, 37.63], [-4.69, 2.87, 37.62], [-4.7, -2.03, 36.87], [-5.87, 4.08, 36.13], [-3.21, -1.73, 35.37], [-3.94, 4.21, 35.37], [-5.19, -3.47, 35.37], [-3.52, 6.12, 34.62], [-4.7, -2.03, 33.87], [-2.88, 7.68, 33.12], [-2.5, 4.78, 33.12], [-5.2, 5.9, 33.12], [-5.88, 4.08, 32.23], [-3.52, 6.12, 31.72], [-6.53, 2.52, 30.83], [-5.14, -3.74, 30.83], [-4.2, 4.3, 30.83], [-4.71, -2.04, 30.06], [-5.87, 4.07, 29.36], [-2.73, 7.88, 28.52], [-5.45, 5.92, 28.52], [-7.74, 3.52, 28.65], [-3.53, 6.12, 28.02], [-4.9, -1.97, 27.05], [-3.72, 4.21, 25.97], [-1.78, 6.89, 25.97], [-3.31, -1.92, 25.96], [-5.69, 4.39, 25.99], [-5.29, 1.02, 44.46], [-1.25, 3.49, 44.41], [-1.64, 6.47, 44.41], [-5.91, -0.79, 44.41], [-8.23, 2.04, 43.7], [-7.64, -1.02, 43.11], [-4.45, 2.73, 42.19], [-7.19, 0.9, 42.19], [-2.46, 4.53, 42.19], [-5.29, 1.03, 41.32], [-8.23, 2.04, 40.7], [-5.75, -0.6, 39.92], [-3.65, 1.45, 39.92], [-6.47, 2.23, 39.92], [-7.64, -1.01, 39.03], [-5.29, 1.03, 38.52], [-7.19, 0.62, 37.63], [-2.22, 4.68, 37.63], [-6.46, -2.22, 37.62], [-8.23, 2.04, 36.87], [-7.64, -1.01, 36.13], [-6.73, 2.34, 35.37], [-5.7, -0.88, 35.37], [-1.66, 6.71, 35.37], [-5.29, 1.03, 34.62], [-8.23, 2.04, 33.87], [-4.64, 2.59, 33.12], [-4.26, -0.32, 33.12], [-6.96, 0.81, 33.12], [-7.64, -1.01, 32.23], [-5.29, 1.03, 31.72], [-1.23, 3.54, 30.83], [-1.61, 6.44, 30.83], [-5.96, -0.79, 30.83], [-8.23, 2.06, 30.06], [-7.64, -1.0, 29.36], [-4.4, 2.81, 28.52], [-7.28, 0.9, 28.53], [-2.4, 4.55, 28.52], [-5.29, 1.02, 27.63], [-8.07, 2.18, 27.05], [-6.09, -0.63, 26.5], [-3.46, 1.16, 26.5], [-6.32, 2.55, 26.5], [-8.01, -1.01, 25.99]], "relaxed_positions_A": [[-5.29, -1.02, 6.74], [-3.53, -2.04, 7.32], [-5.3, -3.06, 9.1], [-3.53, -2.04, 10.89], [-5.3, -1.02, 11.41], [-3.53, -2.04, 13.04], [-5.29, -1.02, 13.56], [-5.29, -3.05, 15.35], [-5.29, -1.02, 17.15], [-3.53, -2.04, 17.67], [-5.29, -1.02, 19.29], [-3.53, -2.03, 19.83], [-5.24, -3.06, 21.56], [-3.54, -2.03, 23.66], [-5.29, -1.03, 23.88], [-7.06, 2.04, 6.74], [-5.3, 1.02, 7.32], [-7.06, -0.0, 9.1], [-5.29, 1.02, 10.89], [-7.06, 2.04, 11.41], [-5.29, 1.02, 13.04], [-7.05, 2.04, 13.56], [-7.05, 0.0, 15.35], [-7.05, 2.04, 17.15], [-5.29, 1.02, 17.67], [-7.06, 2.03, 19.29], [-5.29, 1.02, 19.81], [-7.07, 0.01, 21.59], [-5.29, 1.02, 23.33], [-7.07, 2.04, 23.88], [-3.53, 2.04, 6.74], [-1.77, 1.02, 7.32], [-3.53, -0.0, 9.1], [-1.77, 1.02, 10.89], [-3.53, 2.04, 11.41], [-1.76, 1.02, 13.04], [-3.53, 2.04, 13.56], [-3.53, 0.0, 15.35], [-3.53, 2.04, 17.15], [-1.76, 1.02, 17.67], [-3.53, 2.04, 19.29], [-1.77, 1.01, 19.79], [-3.53, -0.01, 21.59], [-1.75, 1.12, 23.22], [-3.52, 2.05, 23.88], [-5.29, 5.09, 6.74], [-3.53, 4.07, 7.32], [-5.3, 3.05, 9.1], [-3.53, 4.07, 10.89], [-5.3, 5.09, 11.41], [-3.53, 4.07, 13.04], [-5.29, 5.09, 13.56], [-5.29, 3.05, 15.35], [-5.29, 5.09, 17.15], [-3.53, 4.07, 17.67], [-5.27, 5.1, 19.3], [-3.53, 4.07, 19.83], [-5.28, 3.06, 21.59], [-3.52, 4.06, 23.66], [-5.48, 4.96, 24.08], [-7.06, -4.07, 6.74], [-7.06, 4.07, 7.32], [-0.0, -0.0, 9.1], [-7.06, 4.07, 10.89], [-7.06, -4.07, 11.41], [-7.05, 4.07, 13.04], [-7.05, -4.07, 13.56], [0.0, 0.0, 15.35], [-7.05, -4.07, 17.15], [-7.05, 4.07, 17.67], [-7.05, -4.07, 19.28], [-7.05, 4.07, 19.79], [-1.8, 9.13, 21.56], [-7.15, 4.04, 23.22], [-7.05, -4.07, 23.78], [-1.77, 5.09, 6.74], [-7.06, -2.04, 7.32], [-1.77, 3.05, 9.1], [-7.06, -2.04, 10.89], [-1.77, 5.09, 11.41], [-7.05, -2.04, 13.04], [-1.76, 5.09, 13.56], [-1.76, 3.05, 15.35], [-1.76, 5.09, 17.15], [-7.05, -2.04, 17.67], [-1.78, 5.11, 19.31], [-7.06, -2.03, 19.79], [-1.78, 3.11, 21.56], [-6.97, -2.09, 23.22], [-1.55, 5.0, 24.08], [-1.77, -1.02, 6.74], [-1.77, 7.13, 7.32], [-3.53, 6.11, 9.1], [-1.77, 7.13, 10.89], [-1.77, -1.02, 11.41], [-1.76, 7.13, 13.04], [-1.76, -1.02, 13.56], [-3.53, 6.11, 15.35], [-1.76, -1.02, 17.15], [-1.76, 7.13, 17.67], [-1.77, -1.04, 19.31], [-1.76, 7.13, 19.83], [-3.53, 6.11, 21.86], [-1.76, 7.14, 23.66], [-1.79, -0.79, 24.08], [-7.05, -4.07, 44.46], [-3.01, -1.61, 44.42], [-3.41, 1.38, 44.42], [-0.63, 0.23, 44.42], [-2.94, 3.06, 43.7], [-2.35, 0.0, 43.12], [-6.22, -2.36, 42.2], [-1.9, 1.91, 42.19], [-4.23, -0.56, 42.2], [-7.05, -4.07, 41.32], [-2.94, 3.06, 40.7], [-0.46, 0.41, 39.92], [-5.42, -3.64, 39.92], [-1.18, 3.25, 39.92], [-2.35, 0.0, 39.03], [-7.06, -4.07, 38.52], [-1.9, 1.63, 37.63], [-3.99, -0.42, 37.63], [-2.93, 7.96, 37.63], [-2.94, 3.06, 36.88], [-2.35, 0.01, 36.13], [-1.44, 3.36, 35.38], [-0.41, 0.14, 35.37], [-3.43, 1.62, 35.38], [-7.05, -4.07, 34.62], [-2.94, 3.06, 33.87], [-6.41, -2.51, 33.12], [-7.79, 3.76, 33.12], [-1.67, 1.83, 33.12], [-2.35, 0.01, 32.23], [-7.05, -4.07, 31.72], [-3.0, -1.55, 30.83], [-3.38, 1.35, 30.83], [-0.67, 0.22, 30.83], [-2.92, 3.05, 30.07], [-2.36, 0.0, 29.38], [-6.23, -2.35, 28.66], [-1.9, 1.9, 28.66], [-4.19, -0.64, 28.53], [-7.05, -4.07, 27.71], [-2.9, 2.85, 27.06], [-0.42, 0.43, 26.44], [-5.45, -3.62, 26.44], [-1.19, 3.21, 26.44], [-2.18, -0.32, 26.0], [-3.52, 6.11, 44.46], [-6.54, 2.47, 44.42], [-5.17, -3.71, 44.42], [-4.15, 4.3, 44.42], [-4.7, -2.04, 43.7], [-5.88, 4.07, 43.12], [-2.69, 7.82, 42.2], [-5.43, 5.99, 42.19], [-7.76, 3.51, 42.2], [-3.53, 6.12, 41.32], [-4.7, -2.03, 40.7], [-3.98, 4.48, 39.92], [-1.89, 6.54, 39.92], [-2.94, -1.84, 39.92], [-5.88, 4.08, 39.03], [-3.53, 6.11, 38.52], [-5.42, 5.71, 37.63], [-7.52, 3.66, 37.63], [-4.69, 2.87, 37.63], [-4.7, -2.03, 36.88], [-5.88, 4.08, 36.13], [-3.21, -1.74, 35.38], [-3.94, 4.21, 35.37], [-5.19, -3.47, 35.38], [-3.53, 6.11, 34.62], [-4.7, -2.03, 33.87], [-2.88, 7.68, 33.12], [-2.5, 4.77, 33.12], [-5.2, 5.9, 33.12], [-5.88, 4.08, 32.23], [-3.53, 6.12, 31.72], [-6.53, 2.52, 30.83], [-5.14, -3.74, 30.83], [-4.2, 4.3, 30.83], [-4.72, -2.04, 30.07], [-5.87, 4.07, 29.38], [-2.73, 7.88, 28.53], [-5.45, 5.92, 28.53], [-7.74, 3.52, 28.66], [-3.53, 6.12, 28.04], [-4.9, -1.96, 27.06], [-3.73, 4.21, 25.97], [-1.78, 6.9, 25.97], [-3.31, -1.93, 25.97], [-5.69, 4.39, 26.0], [-5.29, 1.02, 44.46], [-1.25, 3.49, 44.42], [-1.64, 6.47, 44.42], [-5.92, -0.79, 44.42], [-8.23, 2.04, 43.7], [-7.64, -1.02, 43.12], [-4.45, 2.73, 42.2], [-7.19, 0.89, 42.19], [-2.47, 4.53, 42.2], [-5.29, 1.02, 41.32], [-8.23, 2.04, 40.7], [-5.75, -0.61, 39.92], [-3.65, 1.45, 39.92], [-6.47, 2.23, 39.92], [-7.64, -1.01, 39.03], [-5.29, 1.02, 38.52], [-7.19, 0.62, 37.63], [-2.23, 4.68, 37.63], [-6.46, -2.22, 37.63], [-8.23, 2.04, 36.88], [-7.64, -1.01, 36.13], [-6.74, 2.34, 35.38], [-5.71, -0.88, 35.37], [-1.66, 6.71, 35.38], [-5.29, 1.02, 34.62], [-8.23, 2.04, 33.87], [-4.64, 2.58, 33.12], [-4.27, -0.32, 33.12], [-6.97, 0.81, 33.12], [-7.64, -1.01, 32.23], [-5.29, 1.02, 31.72], [-1.24, 3.54, 30.83], [-1.61, 6.44, 30.83], [-5.97, -0.79, 30.83], [-8.23, 2.06, 30.07], [-7.64, -1.01, 29.38], [-4.4, 2.81, 28.53], [-7.28, 0.9, 28.53], [-2.4, 4.54, 28.52], [-5.29, 1.02, 27.64], [-8.07, 2.18, 27.06], [-6.09, -0.63, 26.5], [-3.45, 1.15, 26.5], [-6.32, 2.55, 26.5], [-8.01, -1.01, 26.0]], "largest_force_eV_per_A": 0.012}, "notes_on_the_results": {"warnings": ["In the slab of Mg₄Nb₂O₉, the elements' potentials have shifted from the bulk's by amounts that differ by 0.43 eV, and their mean places its edges."]}, "run_times": ["structure search with the learned potential PET-MAD and D3 (240 atoms): 450 s on 16 vCPUs (AMD EPYC).", "r²SCAN+rVV10 potentials and edges of a bulk crystal in our DFT code, 2 runs (10 to 30 atoms): 7 to 8 s each on 16 vCPUs (AMD EPYC, Intel Xeon).", "HSE06 band edges of a bulk crystal in our DFT code (10 atoms): 10 s on 16 vCPUs (AMD EPYC).", "HSE06 band edges of a bulk crystal in our DFT code (30 atoms): 11 s on 60 vCPUs (AMD EPYC).", "r²SCAN+rVV10 relaxation of a slab in our DFT code, 3 runs (105 to 240 atoms): 45 to 671 s each on 16 vCPUs (AMD EPYC, Intel Xeon).", "r²SCAN+rVV10 single point of a slab in our DFT code (240 atoms): 220 s on 60 vCPUs (AMD EPYC).", "r²SCAN+rVV10 single point of a slab in our DFT code, 2 runs (105 to 135 atoms): 101 to 137 s each on 16 vCPUs (AMD EPYC, Intel Xeon)."]}